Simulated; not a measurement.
{"material": "Fm-3m SrTe(100) on F-43m CuCl(100)", "family": "junctions of semiconductors and insulators", "design": {"substrate": "CuCl", "film": "SrTe", "fit": 1}, "method": "One abrupt interface between two stoichiometric slabs in vacuum, at 0 K, with the film strained to the substrate. Indices are on the axes of each space group's standard setting. Each crystal was relaxed beforehand in r²SCAN+rVV10 in VASP. The learned potential PET-MAD ranked its faces and endings, and with D3 chose the arrangement, and but for magnetic metals and some other magnets set the film's thinning and inner displacements and each slab's far face, which DFT holds as they are. r²SCAN+rVV10 in our DFT code (PAW, 480 eV, dipole correction) relaxed up to 6 Å on each side of the interface, and the same atoms of each slab alone, for up to three pairs of endings. The values are those of the pair with the highest work of separation less the cost of its two cuts, which is the potential's less what the bare slabs gain in DFT. Band edges are those of the unstrained bulk crystals in HSE06, plus any spin–orbit shift from r²SCAN in VASP, lined up by the atoms' potentials in each slab's middle, and followed to the interface along any field there.", "check_against_measurements": {"summary": "The valence offsets were compared with published measurements on 103 pairs, whatever face was measured, and the conduction offsets on 40, many of them derived from measured gaps. They were 0.91 and 0.93 eV off (root mean square). Half of the valence offsets were within 0.38 eV, but 19 missed by over 1 eV, and the worst by 3.9 eV. Sorted afterwards, those with a face that is said to be made neutral by a partly filled plane, or with a warning of a field, did no better than predicting no change, and those with a gap of over 6 eV were about 1.2 eV off. The work and the dipole are unchecked. About a fifth of the library was added after this comparison: most of its magnets, ordered alloys and semimetals, every crystal of over 24 atoms, and those with Pr, Nd or a noble gas.", "properties": {"valence offset": {"bar": "missed, with a mean error in a change of 0.92 eV, against a bar of 0.35 and 1.76 for predicting no change", "least_change_taken_as_resolved": "0.95 eV"}, "conduction offset": {"bar": "missed, with a mean error in a change of 0.70 eV, against a bar of 0.35 and 1.42 for predicting no change", "least_change_taken_as_resolved": "0.95 eV"}}}, "known_limit": "Our DFT code often warns that a k-mesh, which is shifted off Γ, lacks the crystal's symmetry. For 107 bulk crystals with that warning, the HSE06 gaps were within 0.1 eV of VASP's. Its effect on the slabs is untested.", "warnings": ["Nothing tests how far the two crystals would react in time, or whether this interface could be grown. Other faces, endings or oxygen contents can give very different values."], "caution": "Some of these results are doubtful; see the notes after them.", "substrate": {"formula": "CuCl", "space_group": "F-43m", "lattice_lengths_A": [5.329, 5.329, 5.329], "face": "(100)", "cells_in_the_ending": 2, "outer_planes_before_relaxing": "Cu, Cl₂ at 1.3 Å, Cu₂ at 2.7 Å", "on_the_relaxed_bare_face": "each element's outermost atom lies at a depth of 0.0 Å for Cl and 0.2 Å for Cu", "hse06_gap_eV": 2.36, "r2scan_rvv10_gap_without_spin_orbit_coupling_eV": 0.94, "spin_orbit_coupling_included": true, "bare_ionisation_energy_eV": 5.64, "bare_electron_affinity_eV": 3.28}, "film": {"formula": "SrTe", "space_group": "Fm-3m", "lattice_lengths_A": [6.679, 6.679, 6.679], "face": "(100)", "cells_in_the_ending": 1, "outer_planes_before_relaxing": "SrTe, SrTe at 3.3 Å", "on_the_relaxed_bare_face": "each element's outermost atom lies at a depth of 0.0 Å for Te and 0.1 Å for Sr", "note": "The lattice lengths are the unstrained crystal's, and the bare levels the strained film's.", "hse06_gap_eV": 2.2, "r2scan_rvv10_gap_without_spin_orbit_coupling_eV": 2.1, "spin_orbit_coupling_included": true, "bare_ionisation_energy_eV": 4.63, "bare_electron_affinity_eV": 2.43}, "fit": "5 cells of SrTe(100) on 8 of CuCl(100), with [031] along [001], in 113.6 Å² and 204 atoms; the film is strained by +0.9% and +0.9% in the plane and +0.0% along its normal", "values": {"valence_offset_eV": 0.01, "conduction_offset_eV": -0.15, "work_of_separation_J_per_m2": 0.58, "shortest_distance_across_A": 2.45, "interface_dipole_eV": -1.0, "alignment": "between types I and II, as the two valence edges are nearly level"}, "standard_errors": {}, "definitions": {"valence_offset_eV": "The film's valence edge less the substrate's.", "conduction_offset_eV": "The film's conduction edge less the substrate's.", "work_of_separation_J_per_m2": "The energy to part the interface into two relaxed slabs, with the film still strained.", "shortest_distance_across_A": "The shortest distance between an atom of the substrate and one of the film.", "interface_dipole_eV": "How far joining raises the film's levels against the substrate's, from where a common vacuum level puts them."}, "search": ["the learned potential PET-MAD, with D3's dispersion, relaxed 32 placings of 2 pairs of endings, and has a work of separation of 0.59 J/m² for this one", "CuCl(100) is made neutral by a partly filled outer plane, and ends, before relaxing and in 2 cells of its face, in Cu, Cl₂ at 1.3 Å, Cu₂ at 2.7 Å", "SrTe ends, before relaxing and in one cell of its face, in SrTe, SrTe at 3.3 Å"], "other_endings": ["in the same DFT with CuCl ending in Cl, Cu₂ at 1.3 Å, Cl₂ at 2.7 Å, which ranks 0.35 J/m² behind: valence offset +0.79 eV, conduction offset +0.63 eV, dipole −1.31 eV and work of separation 0.39 J/m², with a bare ionisation energy of 6.73 eV for CuCl and Te–Cu nearest across (its joined cell's furthest atom, of Cu, moved 2.35 Å; less sure, for a rearranged joined cell, a rearranged bare slab and a slab that may have changed form)"], "bonding": "shortest distance across 2.45 Å (Te–Cu, the film's atom first); contacts within 1.17 times their covalent radii and 0.7 Å of both atoms' shortest: Te–Cu 3.5 per nm² at 2.45–2.50 Å, Sr–Cl 5.3 per nm² at 3.01–3.27 Å, Sr–Cu 0.9 per nm² at 3.16 Å", "structure": {"cell_A": [[7.537, 7.537, 0.0], [-7.537, 7.537, 0.0], [0.0, 0.0, 56.0]], "symbols": "Cu Cl Cl Cu Cu Cl Cl Cu Cu Cl Cl Cu Cu Cl Cl Cu Cu Cl Cl Cu Cu Cl Cl Cu Cu Cl Cl Cu Cu Cl Cl Cu Cu Cl Cl Cu Cu Cl Cl Cu Cu Cl Cl Cu Cu Cl Cl Cu Cu Cl Cl Cu Cu Cl Cl Cu Cu Cl Cl Cu Cu Cl Cl Cu Cu Cl Cl Cu Cu Cl Cl Cu Cu Cl Cl Cu Cu Cl Cl Cu Cu Cl Cl Cu Cu Cl Cl Cu Cu Cl Cl Cu Cu Cl Cl Cu Cu Cl Cl Cu Cu Cl Cl Cu Cu Cl Cl Cu Cu Cl Cl Cu Cu Cl Cl Cu Cu Cl Cl Cu Cu Cl Cl Cu Cu Cl Cl Cu Cu Cl Cl Cu Cu Cl Cl Cu Cu Cl Cl Cu Cu Cl Cl Cu Sr Te Sr Te Sr Te Sr Te Sr Te Sr Te Sr Te Sr Te Sr Te Sr Te Sr Te Sr Te Sr Te Sr Te Sr Te Sr Te Sr Te Sr Te Sr Te Sr Te Sr Te Sr Te Sr Te Sr Te Sr Te Sr Te Sr Te Sr Te Sr Te Sr Te", "substrate_atoms": 144, "positions_from_the_learned_potential_A": [[-1.69, 5.67, 7.61], [-0.04, 1.9, 7.64], [0.42, 5.66, 7.4], [7.36, 7.37, 8.81], [-0.21, 3.97, 8.82], [1.82, 3.79, 10.25], [-1.95, 3.75, 10.27], [1.9, 1.9, 11.55], [-1.87, 1.87, 11.59], [-0.0, 1.88, 12.91], [0.0, 5.65, 12.91], [-3.77, 3.77, 14.24], [0.0, 3.77, 14.24], [1.88, 3.77, 15.57], [-1.88, 3.77, 15.57], [-1.88, 5.65, 16.9], [5.65, 9.42, 16.9], [0.0, 1.88, 18.23], [0.0, 5.65, 18.23], [-7.54, 7.54, 19.57], [0.0, 3.77, 19.57], [1.88, 3.77, 20.9], [-1.88, 3.77, 20.9], [-1.88, 5.65, 22.23], [-1.88, 1.88, 22.23], [0.0, 1.88, 23.56], [0.0, 5.65, 23.56], [7.07, 7.72, 24.92], [0.54, 3.81, 24.8], [1.95, 3.81, 26.55], [-1.67, 3.71, 25.94], [1.77, 1.98, 27.94], [1.86, 6.11, 28.07], [-0.26, 1.98, 28.9], [-0.22, 5.75, 28.85], [0.73, 3.83, 29.7], [-5.46, 9.44, 7.61], [-3.81, 5.67, 7.64], [-3.35, 9.43, 7.4], [3.59, 11.14, 8.81], [-3.98, 7.74, 8.82], [-1.94, 7.55, 10.25], [-5.72, 7.52, 10.27], [-1.87, 5.67, 11.55], [-5.64, 5.64, 11.59], [-3.77, 5.65, 12.91], [-3.77, 9.42, 12.91], [-7.54, 7.54, 14.24], [-3.77, 7.54, 14.24], [-1.88, 7.54, 15.57], [-5.65, 7.54, 15.57], [-5.65, 9.42, 16.9], [1.88, 13.19, 16.9], [-3.77, 5.65, 18.23], [-3.77, 9.42, 18.23], [-3.77, 3.77, 19.57], [-3.77, 7.54, 19.57], [-1.88, 7.54, 20.9], [-5.65, 7.54, 20.9], [-5.65, 9.42, 22.23], [-5.65, 5.65, 22.23], [-3.77, 5.65, 23.56], [-3.77, 9.42, 23.56], [-3.85, 4.05, 25.23], [-3.88, 7.14, 25.29], [-1.83, 7.59, 26.21], [-5.85, 7.67, 26.25], [-2.56, 5.59, 26.96], [-1.86, 9.57, 27.8], [-3.95, 5.12, 28.64], [-3.8, 8.95, 29.01], [-3.45, 6.92, 29.87], [2.07, 9.44, 7.61], [3.73, 5.67, 7.64], [4.19, 9.43, 7.4], [3.59, 3.61, 8.81], [3.56, 7.74, 8.82], [5.59, 7.55, 10.25], [1.82, 7.52, 10.27], [5.67, 5.67, 11.55], [1.9, 5.64, 11.59], [3.77, 5.65, 12.91], [3.77, 9.42, 12.91], [0.0, 7.54, 14.24], [3.77, 7.54, 14.24], [5.65, 7.54, 15.57], [1.88, 7.54, 15.57], [1.88, 9.42, 16.9], [1.88, 5.65, 16.9], [3.77, 5.65, 18.23], [3.77, 9.42, 18.23], [3.77, 3.77, 19.57], [3.77, 7.54, 19.57], [5.65, 7.54, 20.9], [1.88, 7.54, 20.9], [1.88, 9.42, 22.23], [1.88, 5.65, 22.23], [3.77, 5.65, 23.56], [3.77, 9.42, 23.56], [3.12, 3.75, 24.63], [4.31, 7.69, 24.86], [5.69, 6.93, 26.47], [2.03, 7.3, 26.07], [-1.77, 12.4, 27.93], [5.6, 9.16, 26.68], [3.86, 5.64, 29.11], [4.0, 9.46, 28.36], [3.26, 7.79, 29.69], [-1.69, 13.21, 7.61], [-0.04, 9.44, 7.64], [0.42, 13.19, 7.4], [-0.17, 7.37, 8.81], [-0.21, 11.51, 8.82], [1.82, 11.32, 10.25], [-1.95, 11.29, 10.27], [1.9, 9.43, 11.55], [-1.87, 9.41, 11.59], [0.0, 9.42, 12.91], [0.0, 13.19, 12.91], [-3.77, 11.3, 14.24], [0.0, 11.3, 14.24], [1.88, 11.3, 15.57], [-1.88, 11.3, 15.57], [5.65, 5.65, 16.9], [-1.88, 9.42, 16.9], [0.0, 9.42, 18.23], [0.0, 13.19, 18.23], [-0.0, 7.54, 19.57], [0.0, 11.3, 19.57], [1.88, 11.3, 20.9], [-1.88, 11.3, 20.9], [5.65, 5.65, 22.23], [-1.88, 9.42, 22.23], [0.0, 9.42, 23.56], [0.0, 13.19, 23.56], [0.09, 7.58, 24.91], [-0.2, 11.36, 24.92], [1.71, 11.0, 26.15], [-2.09, 11.08, 26.15], [1.93, 8.88, 27.71], [-5.27, 5.59, 26.83], [0.06, 9.03, 28.92], [0.19, 12.74, 28.99], [-0.94, 10.98, 29.81], [-3.08, 5.84, 48.48], [-4.59, 8.85, 48.6], [-4.59, 8.85, 45.27], [-3.08, 5.84, 45.23], [-3.09, 5.84, 41.93], [-4.59, 8.85, 41.93], [-4.59, 8.85, 38.59], [-3.09, 5.84, 38.59], [-3.06, 5.86, 35.3], [-4.58, 8.88, 35.31], [-4.67, 8.89, 32.0], [-3.02, 5.86, 32.07], [1.44, 4.33, 48.48], [-0.07, 7.35, 48.6], [-0.06, 7.35, 45.27], [1.44, 4.33, 45.23], [1.44, 4.33, 41.93], [-0.07, 7.34, 41.93], [-0.07, 7.34, 38.59], [1.44, 4.33, 38.59], [1.39, 4.34, 35.29], [-0.06, 7.35, 35.22], [-0.06, 7.31, 31.54], [1.48, 4.33, 32.02], [2.95, 8.85, 48.48], [1.44, 11.87, 48.6], [1.44, 11.87, 45.27], [2.94, 8.85, 45.23], [2.94, 8.85, 41.93], [1.44, 11.86, 41.93], [1.44, 11.86, 38.59], [2.94, 8.85, 38.59], [2.93, 8.83, 35.26], [1.47, 11.86, 35.24], [1.44, 11.99, 31.81], [2.9, 8.83, 31.94], [-0.07, 14.88, 48.48], [-1.58, 2.82, 48.6], [-1.57, 2.82, 45.27], [-0.07, 14.88, 45.23], [-0.07, 14.88, 41.93], [-1.58, 2.82, 41.93], [-1.58, 2.82, 38.59], [-0.07, 14.88, 38.59], [-0.07, 14.89, 35.29], [-1.61, 2.83, 35.22], [-1.56, 2.71, 31.75], [-0.07, 14.89, 32.08], [-1.57, 10.36, 48.48], [4.45, 5.84, 48.6], [4.46, 5.84, 45.27], [-1.58, 10.36, 45.23], [-1.58, 10.36, 41.93], [4.45, 5.84, 41.93], [4.45, 5.84, 38.59], [-1.58, 10.36, 38.59], [-1.53, 10.35, 35.31], [4.43, 5.82, 35.31], [4.54, 5.81, 32.01], [-1.62, 10.34, 32.08]], "relaxed_positions_A": [[-1.69, 5.67, 7.61], [-0.04, 1.9, 7.64], [0.42, 5.66, 7.4], [7.36, 7.37, 8.81], [-0.21, 3.97, 8.82], [1.82, 3.79, 10.25], [-1.95, 3.75, 10.27], [1.9, 1.9, 11.55], [-1.87, 1.87, 11.59], [0.0, 1.88, 12.91], [0.0, 5.65, 12.91], [-3.77, 3.77, 14.24], [0.0, 3.77, 14.24], [1.88, 3.77, 15.57], [-1.88, 3.77, 15.57], [-1.88, 5.65, 16.9], [5.65, 9.42, 16.9], [0.0, 1.88, 18.23], [0.0, 5.65, 18.23], [-7.54, 7.54, 19.57], [0.0, 3.77, 19.57], [1.88, 3.77, 20.9], [-1.88, 3.77, 20.9], [-1.88, 5.65, 22.23], [-1.88, 1.88, 22.23], [0.0, 1.88, 23.56], [0.0, 5.65, 23.56], [7.03, 7.73, 24.92], [0.56, 3.8, 24.8], [1.94, 3.81, 26.56], [-1.68, 3.72, 25.92], [1.77, 1.94, 27.97], [1.84, 6.1, 28.09], [-0.29, 2.0, 28.85], [-0.26, 5.75, 28.82], [0.71, 3.83, 29.71], [-5.46, 9.44, 7.61], [-3.81, 5.67, 7.64], [-3.35, 9.43, 7.4], [3.59, 11.14, 8.81], [-3.98, 7.74, 8.82], [-1.94, 7.55, 10.25], [-5.72, 7.52, 10.27], [-1.87, 5.67, 11.55], [-5.64, 5.64, 11.59], [-3.77, 5.65, 12.91], [-3.77, 9.42, 12.91], [-7.54, 7.54, 14.24], [-3.77, 7.54, 14.24], [-1.88, 7.54, 15.57], [-5.65, 7.54, 15.57], [-5.65, 9.42, 16.9], [1.88, 13.19, 16.9], [-3.77, 5.65, 18.23], [-3.77, 9.42, 18.23], [-3.77, 3.77, 19.57], [-3.77, 7.54, 19.57], [-1.88, 7.54, 20.9], [-5.65, 7.54, 20.9], [-5.65, 9.42, 22.23], [-5.65, 5.65, 22.23], [-3.77, 5.65, 23.56], [-3.77, 9.42, 23.56], [-3.85, 4.03, 25.22], [-3.88, 7.18, 25.28], [-1.83, 7.6, 26.2], [-5.87, 7.67, 26.24], [-2.55, 5.61, 26.96], [-1.87, 9.59, 27.82], [-3.95, 5.13, 28.63], [-3.81, 8.96, 29.0], [-3.42, 6.94, 29.88], [2.07, 9.44, 7.61], [3.73, 5.67, 7.64], [4.19, 9.43, 7.4], [3.59, 3.61, 8.81], [3.56, 7.74, 8.82], [5.59, 7.55, 10.25], [1.82, 7.52, 10.27], [5.67, 5.67, 11.55], [1.9, 5.64, 11.59], [3.77, 5.65, 12.91], [3.77, 9.42, 12.91], [0.0, 7.54, 14.24], [3.77, 7.54, 14.24], [5.65, 7.54, 15.57], [1.88, 7.54, 15.57], [1.88, 9.42, 16.9], [1.88, 5.65, 16.9], [3.77, 5.65, 18.23], [3.77, 9.42, 18.23], [3.77, 3.77, 19.57], [3.77, 7.54, 19.57], [5.65, 7.54, 20.9], [1.88, 7.54, 20.9], [1.88, 9.42, 22.23], [1.88, 5.65, 22.23], [3.77, 5.65, 23.56], [3.77, 9.42, 23.56], [3.17, 3.75, 24.69], [4.31, 7.7, 24.88], [5.69, 6.9, 26.49], [2.04, 7.3, 26.07], [-1.8, 12.41, 27.95], [5.64, 9.15, 26.68], [3.84, 5.63, 29.1], [4.0, 9.45, 28.35], [3.23, 7.77, 29.69], [-1.69, 13.21, 7.61], [-0.04, 9.44, 7.64], [0.42, 13.19, 7.4], [-0.17, 7.37, 8.81], [-0.21, 11.51, 8.82], [1.82, 11.32, 10.25], [-1.95, 11.29, 10.27], [1.9, 9.43, 11.55], [-1.87, 9.41, 11.59], [0.0, 9.42, 12.91], [0.0, 13.19, 12.91], [-3.77, 11.3, 14.24], [0.0, 11.3, 14.24], [1.88, 11.3, 15.57], [-1.88, 11.3, 15.57], [5.65, 5.65, 16.9], [-1.88, 9.42, 16.9], [0.0, 9.42, 18.23], [0.0, 13.19, 18.23], [0.0, 7.54, 19.57], [0.0, 11.3, 19.57], [1.88, 11.3, 20.9], [-1.88, 11.3, 20.9], [5.65, 5.65, 22.23], [-1.88, 9.42, 22.23], [0.0, 9.42, 23.56], [0.0, 13.19, 23.56], [0.09, 7.57, 24.92], [-0.23, 11.35, 24.9], [1.71, 11.0, 26.14], [-2.11, 11.08, 26.14], [1.93, 8.91, 27.71], [-5.27, 5.59, 26.83], [0.05, 9.04, 28.9], [0.21, 12.72, 28.94], [-0.93, 11.01, 29.83], [-3.08, 5.84, 48.49], [-4.59, 8.86, 48.61], [-4.59, 8.86, 45.28], [-3.08, 5.84, 45.24], [-3.09, 5.84, 41.94], [-4.59, 8.85, 41.94], [-4.59, 8.85, 38.6], [-3.09, 5.84, 38.6], [-3.07, 5.87, 35.33], [-4.58, 8.88, 35.3], [-4.68, 8.89, 32.02], [-3.02, 5.85, 32.06], [1.44, 4.33, 48.49], [-0.07, 7.35, 48.61], [-0.06, 7.35, 45.28], [1.44, 4.34, 45.24], [1.44, 4.33, 41.94], [-0.07, 7.35, 41.94], [-0.07, 7.35, 38.6], [1.44, 4.33, 38.6], [1.39, 4.34, 35.31], [-0.07, 7.35, 35.19], [-0.06, 7.31, 31.57], [1.48, 4.33, 32.01], [2.95, 8.86, 48.49], [1.44, 11.87, 48.61], [1.44, 11.87, 45.28], [2.95, 8.86, 45.24], [2.94, 8.85, 41.94], [1.44, 11.87, 41.94], [1.44, 11.87, 38.6], [2.94, 8.85, 38.6], [2.93, 8.83, 35.28], [1.47, 11.86, 35.22], [1.44, 11.99, 31.84], [2.89, 8.83, 31.93], [-0.07, 14.88, 48.49], [-1.58, 2.83, 48.61], [-1.57, 2.83, 45.28], [-0.07, 14.89, 45.24], [-0.07, 14.88, 41.94], [-1.58, 2.83, 41.94], [-1.58, 2.83, 38.6], [-0.07, 14.88, 38.6], [-0.07, 14.89, 35.3], [-1.61, 2.83, 35.2], [-1.57, 2.7, 31.77], [-0.07, 14.89, 32.06], [-1.57, 10.36, 48.49], [4.45, 5.84, 48.61], [4.46, 5.84, 45.28], [-1.58, 10.37, 45.24], [-1.58, 10.36, 41.94], [4.45, 5.84, 41.94], [4.45, 5.84, 38.6], [-1.58, 10.36, 38.6], [-1.54, 10.36, 35.34], [4.43, 5.82, 35.3], [4.54, 5.81, 32.02], [-1.62, 10.32, 32.08]], "largest_force_eV_per_A": 0.051}, "notes_on_the_results": {"warnings": ["CuCl's bare levels, and so the dipole, are those of its partly filled plane, and may be far from a real surface's. So may the line-up, where the crystals hardly bond.", "Alone, the slab of CuCl has rearranged, moving an atom of Cu by 2.5 Å. Its bare levels are that slab's, and the work is measured against it."]}, "run_times": ["structure search with the learned potential PET-MAD and D3 (204 atoms): 813 s on 16 vCPUs (AMD EPYC).", "r²SCAN+rVV10 potentials and edges of a bulk crystal in our DFT code, 2 runs (2 atoms): 4 to 7 s each on 16 vCPUs (AMD EPYC).", "HSE06 band edges of a bulk crystal in our DFT code, 2 runs (2 atoms): 5 to 7 s each on 16 vCPUs (AMD EPYC).", "r²SCAN+rVV10 relaxation of a slab in our DFT code, 5 runs (60 to 204 atoms): 52 to 3,560 s each on 16 vCPUs (Intel Xeon).", "r²SCAN+rVV10 single point of a slab in our DFT code, 5 runs (60 to 204 atoms): 26 to 432 s each on 16 vCPUs (Intel Xeon)."]}